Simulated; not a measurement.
{"material": "amorphous Si₉₅Al₅ oxynitride with 37% N", "family": "silicate, aluminate and oxynitride glasses", "design": {"Al": 5, "Mg": 0, "Sr": 0, "La": 0, "Y": 0, "Sc": 0, "Ta": 0, "Ti": 0, "nitrogen": 37}, "nominal_atomic_percent": {"Si": 35.62, "Al": 1.88, "O": 39.38, "N": 23.12}, "method": "One small cell of this glass, which a learned potential quenched from the melt. r²SCAN in the DFT code relaxed the atoms without spin, in a cell whose volume the potential had set, and HSE06 was run on the result. A gap lies between a cell's highest filled and lowest empty levels at Γ, so tail and defect states count. The formation energy is from the elements' crystals and O₂ and N₂ molecules, with no correction. The quench is many orders of magnitude faster than any real melt's, and the glass has no hydrogen or pores, so a deposited film may be denser or lighter. This composition may crystallise, unmix or lose nitrogen when it is really melted.", "check_against_measurements": "None of these values has been checked against measurements.", "atoms_in_the_cell": {"Al": 2, "N": 18, "O": 32, "Si": 28}, "shows_crystalline_order": false, "formation_energy_ev_per_atom": -2.167, "r2scan_gap_ev": 3.774, "hse06_gap_ev": 4.703, "relaxation": {"converged": true, "steps": 6, "energy_change_ev": -0.101, "largest_force_left_ev_per_angstrom": 0.017}, "structure_from_the_learned_potential": {"cubic_cell_side_angstrom": 10.018, "positions_angstrom": {"Al": [[5.418, 6.772, 2.632], [0.864, 3.216, 6.511]], "N": [[0.03, 4.62, 5.639], [7.873, 8.871, 0.057], [2.037, 1.952, 0.691], [4.381, 0.188, 0.907], [4.888, 0.985, 3.634], [4.074, 1.269, 6.376], [6.854, 7.083, 8.747], [1.091, 0.817, 3.236], [1.903, 5.197, 0.298], [6.178, 3.934, 3.056], [1.017, 9.629, 5.962], [6.932, 6.339, 1.593], [8.323, 9.402, 7.2], [3.817, 8.642, 5.304], [7.29, 4.038, 5.499], [4.435, 3.5, 4.741], [5.594, 9.655, 8.406], [5.45, 6.224, 4.461]], "O": [[8.574, 4.908, 3.219], [1.373, 7.498, 9.132], [7.634, 3.826, 0.819], [5.89, 4.666, 7.504], [1.899, 2.569, 4.965], [9.485, 0.789, 1.341], [0.262, 5.588, 7.971], [10.008, 3.435, 0.004], [9.369, 2.625, 4.193], [7.922, 1.564, 9.619], [2.534, 3.496, 7.061], [5.411, 8.497, 2.765], [8.968, 7.067, 5.966], [1.177, 3.554, 2.514], [1.558, 9.319, 0.934], [6.385, 2.091, 7.296], [4.804, 6.939, 7.071], [1.654, 6.877, 6.165], [3.994, 5.995, 1.964], [1.402, 8.301, 3.945], [2.973, 9.558, 8.704], [6.543, 8.39, 5.556], [8.856, 9.279, 4.452], [8.207, 3.72, 8.195], [3.914, 7.663, 0.036], [9.934, 1.831, 6.975], [4.291, 2.733, 1.723], [4.348, 2.034, 9.054], [0.423, 9.945, 8.684], [9.245, 6.398, 0.234], [6.9, 0.594, 1.91], [4.523, 5.428, 9.347]], "Si": [[1.568, 9.058, 9.347], [9.915, 0.231, 7.182], [8.165, 8.49, 5.748], [5.112, 1.241, 7.831], [8.462, 3.107, 9.668], [0.876, 2.451, 3.671], [5.161, 7.464, 5.572], [5.545, 6.062, 8.239], [1.367, 3.59, 0.864], [7.168, 8.847, 8.47], [7.356, 4.756, 2.113], [0.644, 6.103, 9.467], [1.071, 0.719, 1.513], [2.071, 8.287, 5.471], [0.214, 6.096, 6.417], [8.042, 0.399, 0.759], [4.938, 2.753, 3.217], [5.416, 10.0, 2.265], [7.737, 7.1, 0.278], [8.784, 4.116, 4.632], [3.35, 2.805, 5.859], [7.006, 3.583, 7.121], [3.752, 1.75, 0.537], [5.836, 4.577, 4.636], [3.519, 6.063, 0.444], [4.323, 9.15, 9.554], [0.456, 9.603, 4.286], [4.33, 0.235, 5.064]]}}, "structure_relaxed_by_dft": {"cubic_cell_side_angstrom": 10.018, "positions_angstrom": {"Al": [[5.412, 6.745, 2.623], [0.882, 3.239, 6.522]], "N": [[0.054, 4.633, 5.633], [7.854, 8.866, 0.051], [2.036, 1.948, 0.687], [4.382, 0.179, 0.913], [4.892, 0.975, 3.627], [4.053, 1.277, 6.356], [6.844, 7.082, 8.734], [1.087, 0.809, 3.237], [1.908, 5.197, 0.288], [6.168, 3.951, 3.049], [0.988, 9.623, 5.965], [6.928, 6.324, 1.579], [8.339, 9.414, 7.198], [3.826, 8.647, 5.301], [7.296, 4.028, 5.497], [4.442, 3.506, 4.731], [5.584, 9.663, 8.411], [5.458, 6.227, 4.464]], "O": [[8.574, 4.905, 3.236], [1.391, 7.501, 9.136], [7.66, 3.802, 0.854], [5.853, 4.684, 7.441], [1.897, 2.582, 4.964], [9.481, 0.786, 1.338], [0.267, 5.599, 7.969], [10.011, 3.42, 9.998], [9.38, 2.613, 4.223], [7.91, 1.557, 9.623], [2.56, 3.521, 7.056], [5.414, 8.476, 2.739], [8.983, 7.084, 5.968], [1.145, 3.536, 2.497], [1.547, 9.3, 0.958], [6.355, 2.103, 7.296], [4.786, 6.958, 7.067], [1.666, 6.903, 6.193], [3.997, 5.95, 1.953], [1.415, 8.294, 3.957], [2.966, 9.561, 8.728], [6.553, 8.386, 5.582], [8.861, 9.263, 4.425], [8.158, 3.742, 8.223], [3.959, 7.658, 0.055], [9.958, 1.858, 7.02], [4.289, 2.731, 1.724], [4.334, 2.038, 9.052], [0.427, 9.947, 8.706], [9.245, 6.405, 0.206], [6.9, 0.574, 1.911], [4.536, 5.421, 9.34]], "Si": [[1.567, 9.059, 9.375], [9.922, 0.252, 7.211], [8.186, 8.503, 5.743], [5.092, 1.242, 7.829], [8.453, 3.096, 9.677], [0.872, 2.445, 3.671], [5.169, 7.464, 5.57], [5.529, 6.066, 8.218], [1.361, 3.592, 0.854], [7.164, 8.843, 8.455], [7.372, 4.756, 2.117], [0.643, 6.108, 9.462], [1.067, 0.716, 1.511], [2.068, 8.298, 5.481], [0.219, 6.113, 6.415], [8.036, 0.391, 0.756], [4.948, 2.766, 3.213], [5.42, 9.977, 2.264], [7.727, 7.095, 0.27], [8.797, 4.11, 4.644], [3.351, 2.828, 5.843], [6.986, 3.592, 7.119], [3.752, 1.73, 0.543], [5.844, 4.582, 4.636], [3.54, 6.057, 0.438], [4.314, 9.143, 9.556], [0.455, 9.588, 4.287], [4.323, 0.242, 5.054]]}}, "run_times": ["a learned potential's quench at 7 K/ps in LAMMPS, 4 melts to a run, 4 runs (400 atoms): 4,828 to 4,885 s each on 4 vCPUs (AMD EPYC).", "a learned potential's quench of 6 small cells in LAMMPS (80 atoms): 255 s on 4 vCPUs (AMD EPYC).", "r²SCAN relaxation, 6 runs (80 atoms): 14 to 22 s each on 16 vCPUs (AMD EPYC, Intel Xeon).", "r²SCAN single point, 6 runs (80 atoms): 5 to 14 s each on 16 vCPUs (AMD EPYC, Intel Xeon).", "HSE06 single point, 6 runs (80 atoms): 10 to 15 s each on 16 vCPUs (AMD EPYC)."]}